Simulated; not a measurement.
{"property": "local vibrational modes of a defect", "host": "β-Si₃N₄", "formula": "Si3N4", "defect": "Si on a site of N", "symbol": "Si_N", "charge": "+1", "space_group_of_the_host": "P6_3/m", "series": ["Local modes of an atom on a site of N in β-Si₃N₄", "Local modes of Si_N in β-Si₃N₄, by charge", "Local modes of Si_N(+1) across hosts"], "method": "Every value is calculated by DFT, and not measured, in the plane-wave PAW program VASP 6.6.1, and is in the meta-GGA r²SCAN unless it's under another method's name. The cell has 84 sites, on the lattice of r²SCAN in our DFT code, with one mean-value k-point, a cutoff of 500 eV and the PAW files N_GW_new and Si. Its charge has a uniform background, and its forces no correction for that. Each run began with a rough one in PBEsol, from neutral atoms, whose mismatch in charge can set off a BRMIX warning there. The form and spin that it starts from were the lowest at this charge in HSE06, in a search of many sites, shapes and spins in our DFT code, on an earlier build, in which this charge is stable for some Fermi levels. That leaves out states whose carrier spreads into the host's bands. Such a search misses a lower form in about 4% of cases. r²SCAN relaxed that start, and moved the light atom (Si#1) by ±0.02 Å along three axes. The other force constants began as the perfect supercell's in r²SCAN, with guessed springs for new bonds. Those that a local mode needs were then calculated, by further moves along it, until at least 95% of it lay along calculated moves. That analysis is by our own code. To compare methods, the screened hybrid HSE06 and the GGAs PBEsol and RPBE were each set to relax the defect in that cell, and to move one light atom there along its stiffest axis. All keep that one lattice. Each method's own would change its values. There is no dispersion term, spin–orbit coupling, temperature or zero-point expansion of the lattice.", "lab_check": "For modes of heavier atoms, r²SCAN passed a check against 45 measured lines in semiconductors, with none in an oxide. It found no mode for one. Its harmonic values of the rest were 2.0% off on average and 9% at worst, and its changes between defects in one host were 8% off, with the right sign in 269 of the 270 that were over 3%. HSE06 was about 2% off, and PBEsol and RPBE 3 to 4% too low. Over both H and heavier atoms, 45 isotope shifts were 4.6% off. Most of the measured lines were read in abstracts, reviews and tables, and no mode in a gap of the host's bands was among them.", "known_error": "In 95 defects in oxides, nitrides and other crystals with wide gaps, a cell of about twice this size changed local modes by 0.5% on average and 2.6% at most, but for one that relaxed otherwise. A 2×2×2 k-mesh changed those of about 120 defects by 0.2% on average and 3% at most. Harder PAW files at 950 eV changed 115 defects' modes by 0.5% on average and 7% at most. Moving every atom changed three defects' by at most 0.2%. A mode near a band's edge can count as local in one cell and not in another, and one can be missed if it's weakly localised, above all in a gap, or if it lies mostly on a displaced neighbour. Under 1,000 cm⁻¹ HSE06's values, which come from its forces, are now and then rough. ", "definitions": "A local mode here lies outside the perfect crystal's phonon bands (over 1% above their top, or in a gap and 2.5% clear of them), and has at least 30% of its kinetic energy on the light atoms and their neighbours. The defect's other atoms may have modes of their own, which are given apart, and only where they were calculated and lie over 2% above the bands. The point group is that of the atoms within about 3 Å of the defect, to 0.05 Å. Modes that it makes degenerate are given as one, at their mean, since the cell's shape and its k-points can split them, and can lower the point group too. Wavenumbers are harmonic unless they're called anharmonic, and are for each element's commonest isotope. Whether a mode shows in infrared absorption or Raman scattering isn't calculated. A light atom's force constants and own wavenumbers are with every other atom held, along its three principal axes, and aren't lines of a spectrum. Its quartiles are those of the wavenumbers among which its kinetic energy along that axis is shared once all atoms move. Inside the host's bands these are rough, since they rest mostly on the perfect crystal's force constants, and are no sharp lines. A small v is a vacancy.", "structure_in_r²SCAN": {"shape": "One Si lies 0.52 Å from a 3-fold site of N, with 1 N at 1.94 Å and 3 Si at 2.18 Å.", "point_group": "C3", "atoms_Å": {"Si#1": "0.000 0.000 0.000", "N#2": "0.000 -0.001 1.936", "Si#3": "-0.194 -2.110 -0.502", "Si#4": "-1.730 1.223 -0.501", "Si#5": "1.924 0.887 -0.501"}, "largest_force_left_eV/Å": 0.01}, "electrons_in_r²SCAN": {"net_spin_μB": 0, "least_gap_within_one_spin_at_the_k_point_eV": 4.04, "energies_of_other_net_spins_above_it_unrelaxed_eV": {"2 μB": 3.67}}, "top_of_the_host's_phonon_bands_in_r²SCAN": "1121 cm⁻¹, from the force constants of a perfect cell of 168 sites. Those lack the long-range field of the longest longitudinal optical waves, which may lie higher, or in a gap. Without that field a gap among the optical bands can also close, and a mode in it then isn't listed.", "local_modes": "In r²SCAN none was found about Si#1, whose motion is shared among the host's own modes, or only weakly localised.", "light_atoms_in_r²SCAN": [{"atom": "Si#1", "neighbours_Å": {"N#2": 1.936, "Si#5": 2.177, "Si#4": 2.177, "Si#3": 2.178}, "principal_axes": [{"axis": "0.98 0.17 0.00", "force_constant_eV/Å²": 31.7, "own_wavenumber_cm⁻¹": 555, "quartiles_cm⁻¹": [320, 600, 700]}, {"axis": "-0.17 0.98 0.00", "force_constant_eV/Å²": 31.7, "own_wavenumber_cm⁻¹": 555, "quartiles_cm⁻¹": [310, 600, 700]}, {"axis": "0.00 0.00 1.00", "force_constant_eV/Å²": 13.7, "own_wavenumber_cm⁻¹": 364, "quartiles_cm⁻¹": [230, 320, 400]}]}], "own_wavenumber_of_Si#1_along_its_stiffest_axis": {"by_method_cm⁻¹": {"r²SCAN": 555, "HSE06": 555, "PBEsol": 539, "RPBE": 547}, "methods'_range_as_%_of_their_mean": 2.9}, "bonds_by_method_Å": {"Si#1–N#2": {"r²SCAN": 1.936, "HSE06": 1.93, "PBEsol": 1.933, "RPBE": 1.942}}, "host_crystal": {"primitive_cell_Å": ["0.0000 0.0000 -2.9061", "3.8027 -6.5865 0.0000", "-7.6055 0.0000 0.0000"], "supercell_matrices": {"84 sites": [[2, 1, 0], [2, -1, -1], [-2, 0, -1]]}}, "run_times": ["r²SCAN relaxation, force constants and local modes, in VASP, in the small cell (84 atoms): 2,105 s on 16 vCPUs (AMD EPYC).", "HSE06 relaxation and displacements, in VASP, in the small cell (84 atoms): 728 s on 16 vCPUs (AMD EPYC).", "PBEsol relaxation and displacements, in VASP, in the small cell (84 atoms): 105 s on 16 vCPUs (AMD EPYC).", "RPBE relaxation and displacements, in VASP, in the small cell (84 atoms): 213 s on 16 vCPUs (AMD EPYC).", "r²SCAN single point at another spin, in VASP, in the small cell (84 atoms): 137 s on 16 vCPUs (AMD EPYC)."]}